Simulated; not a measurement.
{"formula": "ZnMn4Se8", "space_group": "F-43m", "property": "magnetic ground state among collinear orders", "method": {"name": "r²SCAN", "program": "dft", "known_error": "On metals of V to Ni other than oxides and halides in our tests, it told rightly whether a magnet has a net moment or is an antiferromagnet in 82 of 96, made strong magnets' net moments 14% too large on average, and gave moments to 13 of 22 that have no magnetic order. Its competing phases and elements may have used any of our builds. Put on one zero, their energies agreed within 0.13 meV per atom in nine of ten, but about one magnetic run in fifty ended in another state."}, "notes": ["The moments are spins alone, and a site's is that within a sphere whose radius is about 0.4 of its atom's shortest bond.", "A label such as Se1 counts that element's sites, in the structure's order.", "The polarisation is averaged over about 0.1 eV.", "Without a U, r²SCAN can turn an insulating sulfide or selenide with moments into a metal, as r²SCAN did GaV₄S₈ in our tests, though most such metals had no gap in HSE06 either.", "r²SCAN can give a metal moments that are too large, or that the real one lacks, and can choose the wrong order."], "caution": "Some of these results are doubtful; see the notes after them.", "structure": {"cell": {"a": 10.438}, "sites": [["Zn", "4a", 0, 0, 0], ["Mn", "16e", 0.3809, 0.3809, 0.3809], ["Se", "16e", 0.1344, 0.1344, 0.1344], ["Se", "16e", 0.6201, 0.6201, 0.6201]], "relaxed_in": "r²SCAN", "starting_structure": "a guess, made by putting other elements into a known structure and scaling its cell"}, "values": {"magnetic_order": "ferromagnetic", "kind_of_order_is_decided_in_this_method": true, "net_moment_μB_per_formula_unit": 14.0, "magnetisation_T": 0.57, "site_moments_μB": {"Mn": 3.65, "Se1": -0.09, "Se2": -0.19}, "spin_polarisation_at_fermi_level_percent": 100, "whole_band_gap_of_the_insulating_spin_eV": 0.92, "list_of_orders": [{"order": "parallel spins", "energy_meV_per_magnetic_atom": 0}, {"order": "spins opposed in half of the Mn–Mn pairs at 3.52 Å, none at 3.86 Å and half at 6.39 Å", "energy_meV_per_magnetic_atom": 52}, {"order": "spins opposed in 2/3 of the Mn–Mn pairs at 3.52 Å, 2/3 at 3.86 Å and 2/3 at 6.39 Å", "energy_meV_per_magnetic_atom": 63}, {"order": "spins opposed in 2/3 of the Mn–Mn pairs at 3.52 Å, none at 3.86 Å and 2/3 at 6.39 Å", "energy_meV_per_magnetic_atom": 71}]}, "ground_state": {"method": "r²SCAN", "program": "dft", "energy_above_hull_meV_per_atom": 22}, "notes_on_the_results": {"notes": ["By their coarse meshes of k-points, the list's energies can be several meV off.", "This is the lowest state found from six collinear starts. The list's distances and energies, per Mn, are from rougher runs with fewer k-points, on the structure relaxed from parallel spins. With the two compared states relaxed and with the full k-points, the best other state lies 45 meV per Mn higher. The list leaves out further states, from +107 up.", "The Mn ions lie on a symmetry axis and, by a rough count from the net moment, may have their d level partly filled, and no run started from a Jahn–Teller distortion that alternates from ion to ion. So r²SCAN could have missed a gap that needs such a distortion, or an order of the orbitals or charges.", "It is a half-metal, with its gap in the minority spin."]}}